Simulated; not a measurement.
{"property": "how strain changes a point defect's energies", "host": "zinc-blende AlAs", "formula": "AlAs", "defect": "Te on a site of As paired with a vacancy of As", "symbol": "Te_As–v_As", "method": "Plane-wave PAW DFT, in a supercell of 256 sites with one k-point away from Γ, Gaussian smearing of 0.01 eV and no symmetry, at 0 K and without vibrations, dispersion or spin–orbit coupling. Each charge starts from its own lowest site, structure and spin, which a search of many sites, rebonded shapes and random moves had found in r²SCAN and HSE06, without strain and with an older build. Other low shapes or spins were tried again here, and any that came lower was taken. HSE06 relaxed the atoms to 0.005 eV/Å without strain, and to 0.01 at each strain of the series. DD-r²SCAN and r²SCAN each moved the atoms again, without strain. Each method has its own lattice and elastic constants, and its cutoff's middle is 390 eV in HSE06, 450 eV in DD-r²SCAN and 450 eV in r²SCAN. DD-r²SCAN is a dielectric-dependent global hybrid on r²SCAN, whose 12.1% of exact exchange is the inverse of r²SCAN's optical permittivity. G₀W₀ gives only the slope of the host's gap, on r²SCAN's orbitals and lattice and among 6×6×6 k-points. Each relaxed cell was searched for lower electronic states. A strained one starts from the unstrained structure and magnetic order, so another form may come lower under strain. Dipoles come from the stress less the perfect supercell's, averaged over the defect's own symmetry. Charged formation energies have Kumagai and Oba's correction, with r²SCAN's static permittivity and its slope in the strain. Their dipoles take the band edge's own slope, in place of the program's estimated offset.", "known_error": "Against measurements, and as a share of their mean size, HSE06 missed the volumes of 12 dopants in Si, Ge, GaAs and diamond by 20% on average, the pressure shifts of 16 levels in Si, Ge, GaAs and InP by 19%, and the traceless dipoles of 6 defects in Si and diamond by 26%, with every clear sign right. Most of those levels' shifts are largely the band's own. No other host was checked, and so no oxide or nitride.", "definitions": "Strain and stress are positive in tension. The conventional cell's a lies along x and its b in the plane of x and y, and tensors are listed as xx, yy, zz, yz, xz and xy. The elastic dipole is minus the formation energy's slope in the strain, with the atoms' chemical potentials fixed. The relaxation volume is that energy's slope in the pressure, where 1 Å³ is 6.24 meV/GPa. It's the crystal's change of volume at a fixed number of sites. An atom's listed neighbours are only its nearest, and may leave out bonds that are over about a tenth longer. So these volumes and the series leave out the new site that a vacancy's atom may take elsewhere, which its formation volume and enthalpy would include. A charged defect's values depend on where its electrons go, and have the Fermi level tied to the valence band's top unless they name the conduction band. Where a strain splits either edge, dipoles and slopes take its mean, while the series takes the highest valence state and the lowest conduction one. Under biaxial strain the crystal is a film on the named plane with a free face, and under uniaxial stress a bar along the named direction with free sides, both by linear elasticity. Slopes are for the printed orientation under each equivalent plane or direction. The series takes at each sign the one that lowers the energy most, as if the defect could turn. Each charge is oriented and turned by itself, so the difference of two charges' printed slopes needn't be a level's.", "notes": ["At the charge +2: In the search this pair lay above its separated parts at every Fermi level, so it isn't bound, and would last only while they can't move.", "By the search it can also take the charge -1, at which it wasn't strained."], "host_crystal": {"space_group": "F-43m", "a_b_c_Å": {"HSE06": [5.683, 5.683, 5.683], "DD-r²SCAN": [5.668, 5.668, 5.668], "r²SCAN": [5.679, 5.679, 5.679]}, "volume_per_atom_Å3": {"HSE06": 22.94, "DD-r²SCAN": 22.76, "r²SCAN": 22.89}, "bulk_modulus_GPa": {"HSE06": 76, "DD-r²SCAN": 78, "r²SCAN": 76}, "elastic_constants_in_HSE06_GPa": {"C11": 116, "C12": 55, "C44": 57}, "band_gap_eV": {"HSE06": 2.09, "DD-r²SCAN": 2.34, "r²SCAN": 1.81}, "gap_under_pressure_meV_per_GPa": {"HSE06": -21.4, "DD-r²SCAN": -18.2, "r²SCAN": -19.6, "G₀W₀": -13.2}, "dipole_to_add_per_unit_charge_for_the_conduction_band_in_HSE06_eV": [-1.6, -1.6, -1.6, 0.0, 0.0, 0.0]}, "states": [{"charge": 2, "net_spin_μB": 0, "structure_in_HSE06": {"point_group_within_0.04_Å": "m", "in_words": "One Te has 4 Al at 2.67 to 2.88 Å, and lies 0.25 Å from a site of As, which in the perfect crystal has 4 neighbours at a mean 2.46 Å. A site of As, which in the perfect crystal has 4 neighbours at a mean 2.46 Å, is empty, with 1 Al at 1.96 Å, 1 Al at 2.23 Å and 2 Al at 2.88 Å from its middle. The host's other largest moves are Al by 0.74 Å, Al by 0.42 Å, Al by 0.42 Å and Al by 0.30 Å.", "nearest_atoms_Å": ["Te -1.33 0.03 -1.33", "Al 0.44 1.45 0.44", "Al 2.54 1.40 2.54", "Al -3.04 -1.53 0.01", "Al 0.01 -1.53 -3.04", "Al -2.98 1.49 -2.98", "Al 3.01 -1.68 -0.33", "Al -0.33 -1.68 3.01"]}, "Bader_charges_and_volumes_in_HSE06": "Te -1.42 e and 44.4 Å³; the perfect host's Al +2.07 e and 7.4 Å³; the perfect host's As -2.07 e and 38.5 Å³", "elastic_dipole_eV": {"HSE06": [0.6, 3.9, 0.6, 0.6, -4.2, 0.6], "DD-r²SCAN": [0.7, 3.9, 0.7, 0.6, -4.2, 0.6], "r²SCAN": [0.8, 3.6, 0.8, 0.6, -3.9, 0.6]}, "relaxation_volume_Å3": {"HSE06": 3.6, "DD-r²SCAN": 3.6, "r²SCAN": 3.6}, "relaxation_volume_with_the_Fermi_level_at_the_conduction_band_Å3": {"HSE06": -3.3, "DD-r²SCAN": -2.2, "r²SCAN": -2.7}, "slopes_of_the_formation_energy": {"meV_per_%_of_biaxial_strain": {"(0 0 1), (1 0 0)": {"HSE06": -39, "DD-r²SCAN": -39, "r²SCAN": -37}, "(0 1 0)": {"HSE06": 25, "DD-r²SCAN": 23, "r²SCAN": 19}}, "meV_per_%_of_strain_under_uniaxial_stress": {"[1 1 0], [0 1 1]": {"HSE06": -25, "DD-r²SCAN": -26, "r²SCAN": -24}, "[1 -1 0], [0 1 -1]": {"HSE06": -13, "DD-r²SCAN": -13, "r²SCAN": -12}, "[1 0 -1]": {"HSE06": -30, "DD-r²SCAN": -31, "r²SCAN": -30}, "[1 0 1]": {"HSE06": 55, "DD-r²SCAN": 54, "r²SCAN": 49}}}}, {"charge": 0, "net_spin_μB": 0, "structure_in_HSE06": {"point_group_within_0.04_Å": "m", "in_words": "One Te has 3 Al at 2.67 to 2.72 Å and 1 Al at 3.08 Å, and lies 0.31 Å from a site of As, which in the perfect crystal has 4 neighbours at a mean 2.46 Å. A site of As, which in the perfect crystal has 4 neighbours at a mean 2.46 Å, is empty, with 3 Al at 2.01 to 2.09 Å and 1 Al at 2.29 Å from its middle. The host's other largest moves are Al by 0.95 Å, Al by 0.56 Å, Al by 0.56 Å and Al by 0.41 Å.", "nearest_atoms_Å": ["Te -0.04 1.31 -1.31", "Al -1.65 -0.54 0.54", "Al 1.54 -2.34 0.28", "Al 1.54 -0.28 2.34", "Al -1.55 -2.47 2.47", "Al 1.57 2.99 0.00", "Al 1.57 0.00 -2.99", "Al -1.46 2.96 -2.96"]}, "Bader_charges_and_volumes_in_HSE06": "Te -1.40 e and 44.1 Å³", "elastic_dipole_eV": {"HSE06": [2.1, -10.5, -10.5, -1.4, -1.6, 1.6], "DD-r²SCAN": [2.8, -10.1, -10.1, -1.4, -1.8, 1.8], "r²SCAN": [2.6, -9.8, -9.8, -1.4, -1.8, 1.8]}, "relaxation_volume_Å3": {"HSE06": -13.4, "DD-r²SCAN": -12.0, "r²SCAN": -11.9}, "slopes_of_the_formation_energy": {"meV_per_%_of_biaxial_strain": {"(0 0 1), (0 1 0)": {"HSE06": -16, "DD-r²SCAN": -23, "r²SCAN": -21}, "(1 0 0)": {"HSE06": 230, "DD-r²SCAN": 230, "r²SCAN": 220}}, "meV_per_%_of_strain_under_uniaxial_stress": {"[1 1 0], [1 0 -1]": {"HSE06": -24, "DD-r²SCAN": -29, "r²SCAN": -28}, "[1 -1 0], [1 0 1]": {"HSE06": 9, "DD-r²SCAN": 6, "r²SCAN": 7}, "[0 1 1]": {"HSE06": 127, "DD-r²SCAN": 127, "r²SCAN": 122}, "[0 1 -1]": {"HSE06": 98, "DD-r²SCAN": 99, "r²SCAN": 95}}}}], "levels": [{"transition": "(+2/0)", "above_the_valence_band_eV": {"HSE06": 0.92, "DD-r²SCAN": 1.03, "r²SCAN": 0.72}, "growth_of_its_distance_from_the_valence_band_meV_per_GPa": {"HSE06": -53, "DD-r²SCAN": -49, "r²SCAN": -49}, "growth_of_its_distance_from_the_conduction_band_meV_per_GPa": {"HSE06": 32, "DD-r²SCAN": 30, "r²SCAN": 29}}], "agreement_of_the_methods": "Each of the defect's volumes and slopes has 3 methods. Of the 17 that aren't close to zero, they agree on every sign, and their range is a median 8% of the largest size. They agree on the order of the charges' volumes.", "series_in_HSE06": {"hydrostatic_pressure": {"volume_change_%": [-1.5, 0.0, 1.5], "pressure_GPa": [1.17, 0.0, -1.1], "band_gap_eV": [2.066, 2.091, 2.114], "charge_+2": {"change_in_formation_energy_meV": [18, 0, -32], "the_same_at_the_conduction_band_meV": [-32, 0, 14], "mean_distance_from_Te_to_its_4_nearest_Al_Å": [2.724, 2.744, 2.762], "mean_distance_from_an_empty_site_of_As_to_its_neighbours_Å": [2.432, 2.484, 2.528]}, "charge_0": {"change_in_formation_energy_meV": [-103, 0, 86], "mean_distance_from_Te_to_its_3_nearest_Al_Å": [2.681, 2.69, 2.698], "mean_distance_from_an_empty_site_of_As_to_its_neighbours_Å": [2.091, 2.118, 2.144]}, "(+2/0)_above_the_valence_band_eV": [0.856, 0.917, 0.976]}, "biaxial_strain_on_(0 0 1)_unless_another_is_named": {"strain_%": [-2.0, -1.0, 0.0, 1.0, 2.0], "stress_GPa": [-2.53, -1.23, 0.0, 1.15, 2.24], "volume_change_per_unit_strain": 1.05, "band_gap_eV": [1.918, 2.006, 2.091, 1.98, 1.877], "rise_of_the_valence_top_beyond_its_mean_slope_meV": [76, 36, 0, 65, 129], "what_spin–orbit_coupling_would_add_to_that_rise_meV": [1, 0, 0, -27, -43], "charge_+2": {"plane": ["(0 1 0)", "(0 1 0)", null, "(0 0 1)", "(0 0 1)"], "change_in_formation_energy_meV": [58, 36, 0, 80, 134], "the_same_at_the_conduction_band_meV": [-288, -134, 0, -142, -295], "mean_distance_from_Te_to_its_4_nearest_Al_Å": [2.722, 2.733, 2.744, 2.758, 2.774], "mean_distance_from_an_empty_site_of_As_to_its_neighbours_Å": [2.457, 2.467, 2.484, 2.522, 2.561]}, "charge_0": {"plane": ["(1 0 0)", "(1 0 0)", null, "(0 0 1)", "(0 0 1)"], "change_in_formation_energy_meV": [-523, -246, 0, -20, -49], "mean_distance_from_Te_to_its_3_nearest_Al_Å": [2.687, 2.69, 2.69, 2.7, 2.709], "mean_distance_from_an_empty_site_of_As_to_its_neighbours_Å": [2.099, 2.107, 2.118, 2.141, 2.163]}, "(+2/0)_above_the_valence_band_eV": [0.627, 0.776, 0.917, 0.867, 0.826]}, "uniaxial_stress_along_[1 1 0]_unless_another_is_named": {"strain_%": [-1.0, 0.0, 1.0], "stress_GPa": [-1.19, 0.0, 1.14], "volume_change_per_unit_strain": 0.51, "band_gap_eV": [2.005, 2.091, 2.03], "rise_of_the_valence_top_beyond_its_mean_slope_meV": [62, 0, 31], "what_spin–orbit_coupling_would_add_to_that_rise_meV": [-25, 0, -3], "charge_+2": {"direction": ["[1 0 1]", null, "[1 0 -1]"], "change_in_formation_energy_meV": [65, 0, 26], "the_same_at_the_conduction_band_meV": [-107, 0, -96], "mean_distance_from_Te_to_its_4_nearest_Al_Å": [2.739, 2.744, 2.748], "mean_distance_from_an_empty_site_of_As_to_its_neighbours_Å": [2.493, 2.484, 2.5]}, "charge_0": {"direction": ["[0 1 1]", null, "[1 1 0]"], "change_in_formation_energy_meV": [-133, 0, -29], "mean_distance_from_Te_to_its_3_nearest_Al_Å": [2.687, 2.69, 2.69], "mean_distance_from_an_empty_site_of_As_to_its_neighbours_Å": [2.113, 2.118, 2.129]}, "(+2/0)_above_the_valence_band_eV": [0.818, 0.917, 0.89]}}, "run_times": ["r²SCAN relaxation and search for lower states of the perfect supercell, in the DFT code (256 atoms): 180 s on 32 vCPUs (AMD EPYC).", "r²SCAN relaxation, in the DFT code, 6 runs (255 atoms): 296 to 468 s each on 16 vCPUs (AMD EPYC 9755, Intel Xeon 6975P-C).", "HSE06 relaxation and search for lower states of the perfect supercell, in the DFT code (256 atoms): 62 s on one H200.", "HSE06 relaxation and search for lower states, in the DFT code, 2 runs (255 atoms): 74 to 75 s each on one H100.", "HSE06 relaxations and searches for lower states under strain of the perfect supercell, in the DFT code, 4 runs (256 atoms): 112 to 215 s each on one H200.", "HSE06 relaxations and searches for lower states under strain of the perfect supercell, in the DFT code, 4 runs (256 atoms): 128 to 234 s each on one H100.", "HSE06 relaxations and searches for lower states under strain, in the DFT code, 2 runs (255 atoms): 526 to 529 s each on one H100.", "DD-r²SCAN relaxation and search for lower states of the perfect supercell, in the DFT code (256 atoms): 93 s on one H100.", "DD-r²SCAN relaxation and search for lower states, in the DFT code, 2 runs (255 atoms): 102 to 116 s each on one H100.", "r²SCAN relaxation and search for lower states, in the DFT code, 2 runs (255 atoms): 495 to 616 s each on 32 vCPUs (AMD EPYC 9755)."]}